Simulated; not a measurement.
{"property": "energy of slip along a plane", "host": "InN", "host_structure": "wurtzite", "slip": "slip by 1/3[1 -1 0 0] on (0 0 0 1), in the glide set", "condition": "2×10²⁰ free electrons per cm³", "series": ["The slip by 1/3[1 -1 0 0] on (0 0 0 1), in the glide set in wurtzite InN, by free carriers"], "definition": "It's the generalised stacking-fault energy: the excess over the perfect crystal, for each unit of area, as the crystal above a plane slips on that below. Its highest value is the unstable fault energy, and isn't a dislocation's Peierls barrier. On the straight path the atoms and the cell relax only along the normal. No atom relaxes along the vector, and the plane keeps its smallest cell, so a lower route may exist. Where the plane has unlike gaps between its layers of atoms, the curve is for one of them, which the structure shows. The carriers have a uniform background of opposite charge in place of dopants, in the neutral crystal's lattice. The smearing weakens their binding, and a deep level can draw only on the carriers of this short cell.", "method": "r²SCAN, with plane waves and PAW, in a leaning periodic cell of 16 atoms with no vacuum, and one slip plane in its 23 Å. The learned potential PET-MAD mapped 77 shifts, up to 0.7 Å to either side of the straight path, in the unstrained neutral crystal. It found no route over 4% lower, and r²SCAN's top fell by under 2% when it was shaken and freed sideways. The plane waves faded out smoothly about a cutoff of 510 eV, with Gaussian smearing of 0.1 eV, and energies are taken to zero width. It was relaxed on 10×10×1 k-points, and its energy is on 23×23×2. The DFT code's search for lower electronic states ran on each final structure, and included magnetic ones. HSE06, PBEsol and LDA repeated the highest points and the end as single points on r²SCAN's structures, at 480, 480 and 480 eV. The structures were scaled by 0.998 for PBEsol and 0.988 for LDA, which brings the pure host to that functional's own volume. HSE06 took the coarser mesh, and its energies add r²SCAN's change from that to the finer one. There is no spin–orbit coupling, and no vibration or temperature. Neighbours are listed out to 2.64 Å, or to 1.22 times the nearest one's distance if that is more.", "known_errors": "The energy of slip hasn't been checked against measurements. Cells half as long again moved six curves' tops by 0.3% on average. A search on a wider grid, with about four times the points, found no lower unbroken path for any of 20 curves drawn at random. The effect of strain or of carriers hasn't been checked against measurements.", "doubts": ["Some of these results are doubtful; see the notes after them."], "geometry_r2SCAN": {"vector_in_the_printed_cells_ang": [0.0, 2.048, 0.0], "its_length_ang": 2.048, "gap_between_the_atomic_planes_ang": 0.69}, "straight_path": {"highest_energy_mJ_per_m2": {"r2SCAN": 1452, "HSE06": 1460, "PBEsol": 1394, "LDA": 1486}, "agreement": "The methods agree on the sign. They span 92, or 6% of their mean size.", "its_share_of_the_vector": 0.5, "steepest_slope_r2SCAN_GPa": 22.69, "curve_r2SCAN": {"share_of_the_vector": [0.1, 0.2, 0.3, 0.4, 0.5, 0.6, 0.7, 0.8, 0.9, 1.0], "energy_mJ_per_m2": [239, 688, 1094, 1357, 1452, 1374, 1128, 742, 311, 82.1], "restoring_stress_GPa": [19.7, 22.13, 16.73, 8.82, 0.39, -7.99, -15.83, -21.2, -18.94, 0.0], "expansion_along_the_normal_ang": [0.04, 0.12, 0.2, 0.24, 0.26, 0.25, 0.21, 0.14, 0.08, 0.04], "shortest_distance_across_the_plane_ang": ["N–In 2.09", "N–In 2.05", "N–In 2.02", "N–In 2.01", "N–In 2.01", "N–In 2.02", "N–In 2.03", "N–In 2.05", "N–In 2.09", "N–In 2.17"]}, "at_the_highest_point_r2SCAN": {"on_the_coarser_mesh_mJ_per_m2": 1451, "nearest_inequivalent_atoms": [{"element": "N", "height_ang": -3.31, "neighbours_ang": "1 In at 2.158, 3 In at 2.167", "bader_charge_e": -1.54}, {"element": "In", "height_ang": -2.6, "neighbours_ang": "1 N at 2.129, 3 N at 2.167", "bader_charge_e": 1.58}, {"element": "N", "height_ang": -0.48, "neighbours_ang": "2 In at 2.012, 1 In at 2.129", "bader_charge_e": -1.52}, {"element": "In", "height_ang": 0.48, "neighbours_ang": "2 N at 2.012, 1 N at 2.162", "bader_charge_e": 1.48}, {"element": "N", "height_ang": 2.64, "neighbours_ang": "1 In at 2.162, 3 In at 2.168", "bader_charge_e": -1.54}, {"element": "In", "height_ang": 3.35, "neighbours_ang": "1 N at 2.158, 3 N at 2.168", "bader_charge_e": 1.54}], "cell_ang": [[3.548, 0.0, 0.0], [1.774, 3.072, 0.0], [0.0, 1.024, 23.152]], "atoms_ang": ["In 1.774 1.024 0.295", "N 1.774 1.024 2.455", "In 3.548 2.048 3.162", "N 3.548 2.048 5.320", "In 1.774 1.024 6.029", "N 1.774 1.024 8.187", "In 3.548 2.048 8.896", "N 3.548 2.048 11.025", "In 1.774 2.048 11.975", "N 1.774 2.048 14.137", "In 3.548 3.072 14.849", "N 3.548 3.072 17.007", "In 1.774 2.048 17.715", "N 1.774 2.048 19.874", "In 3.548 3.072 20.581", "N 3.548 3.072 22.741"]}}, "energy_at_the_straight_path's_end_mJ_per_m2": {"r2SCAN": 82.1, "HSE06": 97.9, "PBEsol": 67.5, "LDA": 67.4}, "perfect_crystal_r2SCAN": {"space_group": "P6_3mc (186)", "unstrained_cell_to_which_the_indices_refer": {"a_ang": 3.548, "b_ang": 3.548, "c_ang": 5.722, "alpha": 90.0, "beta": 90.0, "gamma": 120.0}, "bulk_modulus_at_fixed_shape_and_sites_GPa": 140, "unstrained_gap_eV": 0.08, "atoms": [{"element": "In", "neighbours_ang": "3 N at 2.161, 1 N at 2.171", "bader_charge_e": 1.55}, {"element": "N", "neighbours_ang": "3 In at 2.161, 1 In at 2.171", "bader_charge_e": -1.56}]}, "notes_on_the_results": {"doubts": ["In HSE06 the DFT code warned of gap_may_close. That is a numerical caution on a cell with little or no gap, and not a finding."]}, "run_times": ["r²SCAN relaxation of the perfect crystal, in the DFT code (4 atoms): 14 s on 8 vCPUs (AMD EPYC).", "a search of paths of slip on the learned potential PET-MAD (8 atoms): 15 s on 16 vCPUs (AMD EPYC).", "r²SCAN single points of the perfect crystal, in the DFT code (16 atoms): 77 s on 8 vCPUs (Intel Xeon).", "r²SCAN relaxations and single points along a slip, in the DFT code (16 atoms): 957 s on 16 vCPUs (AMD EPYC).", "r²SCAN relaxations and single points along a slip, in the DFT code, in which at least one calculation stopped for want of memory (16 atoms): 571 s on 16 vCPUs (AMD EPYC 9755).", "HSE06 single points on r²SCAN's structures, in the DFT code (16 atoms): 565 s on 16 vCPUs (AMD EPYC 9755).", "PBEsol search for the perfect crystal's volume, in the DFT code (4 atoms): 5 s on 8 vCPUs (AMD EPYC).", "PBEsol single points on r²SCAN's structures, in the DFT code (16 atoms): 226 s on 16 vCPUs (Intel Xeon).", "LDA search for the perfect crystal's volume, in the DFT code (4 atoms): 6 s on 8 vCPUs (AMD EPYC).", "LDA single points on r²SCAN's structures, in the DFT code (16 atoms): 185 s on 16 vCPUs (Intel Xeon)."]}